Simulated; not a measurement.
{"material": "P4/nmm TmOI(001) on Pnma YCuS₂(101)", "family": "junctions of semiconductors and insulators", "design": {"substrate": "YCuS2", "film": "TmOI", "fit": 1}, "method": "One abrupt interface between two stoichiometric slabs in vacuum, at 0 K, with the film strained to the substrate. Indices are on the axes of each space group's standard setting. Each crystal was relaxed beforehand in r²SCAN+rVV10 in VASP. The learned potential PET-MAD ranked its faces and endings, and with D3 chose the arrangement, and but for magnetic metals and some other magnets set the film's thinning and inner displacements and each slab's far face, which DFT holds as they are. r²SCAN+rVV10 in our DFT code (PAW, 480 eV, dipole correction) relaxed up to 6 Å on each side of the interface, and the same atoms of each slab alone, for up to three pairs of endings. The values are those of the pair with the highest work of separation less the cost of its two cuts, which is the potential's less what the bare slabs gain in DFT. Band edges are those of the unstrained bulk crystals in HSE06, plus any spin–orbit shift from r²SCAN in VASP, lined up by the atoms' potentials in each slab's middle, and followed to the interface along any field there.", "check_against_measurements": {"summary": "The valence offsets were compared with published measurements on 103 pairs, whatever face was measured, and the conduction offsets on 40, many of them derived from measured gaps. They were 0.91 and 0.93 eV off (root mean square). Half of the valence offsets were within 0.38 eV, but 19 missed by over 1 eV, and the worst by 3.9 eV. Sorted afterwards, those with a face that is said to be made neutral by a partly filled plane, or with a warning of a field, did no better than predicting no change, and those with a gap of over 6 eV were about 1.2 eV off. The work and the dipole are unchecked. About a fifth of the library was added after this comparison: most of its magnets, ordered alloys and semimetals, every crystal of over 24 atoms, and those with Pr, Nd or a noble gas.", "properties": {"valence offset": {"bar": "missed, with a mean error in a change of 0.92 eV, against a bar of 0.35 and 1.76 for predicting no change", "least_change_taken_as_resolved": "0.95 eV"}, "conduction offset": {"bar": "missed, with a mean error in a change of 0.70 eV, against a bar of 0.35 and 1.42 for predicting no change", "least_change_taken_as_resolved": "0.95 eV"}}}, "known_limit": "Where our DFT code holds a lanthanide's 4f shell in the core, it uses pslibrary's PAW files with an added f projector. That projector was set by agreement with VASP, so a repeat in VASP isn't wholly independent.", "warnings": ["The 4f electrons of Tm are held in the core, as for a trivalent atom, by pslibrary's PAW files with an added f projector that was set by agreement with VASP.", "Nothing tests how far the two crystals would react in time, or whether this interface could be grown. Other faces, endings or oxygen contents can give very different values."], "caution": "Some of these results are doubtful; see the notes after them.", "substrate": {"formula": "YCuS2", "space_group": "Pnma", "lattice_lengths_A": [13.398, 3.93, 6.229], "face": "(101)", "cells_in_the_ending": 1, "outer_planes_before_relaxing": "CuS, CuS at 0.8 Å, S at 1.3 Å, Y₂ at 1.7 Å", "on_the_relaxed_bare_face": "each element's outermost atom lies at a depth of 0.0 Å for S, 0.7 Å for Cu and 1.7 Å for Y", "hse06_gap_eV": 2.65, "r2scan_rvv10_gap_without_spin_orbit_coupling_eV": 1.89, "spin_orbit_coupling_included": true, "bare_ionisation_energy_eV": 6.18, "bare_electron_affinity_eV": 3.52}, "film": {"formula": "TmOI", "space_group": "P4/nmm", "lattice_lengths_A": [3.853, 3.853, 9.14], "face": "(001)", "cells_in_the_ending": 1, "outer_planes_before_relaxing": "I, Tm at 1.9 Å, O₂ at 3.0 Å", "on_the_relaxed_bare_face": "each element's outermost atom lies at a depth of 0.0 Å for I, 1.9 Å for Tm and 2.9 Å for O", "note": "The lattice lengths are the unstrained crystal's, and the bare levels the strained film's.", "hse06_gap_eV": 4.01, "r2scan_rvv10_gap_without_spin_orbit_coupling_eV": 3.72, "spin_orbit_coupling_included": true, "bare_ionisation_energy_eV": 6.43, "bare_electron_affinity_eV": 2.42}, "fit": "4 cells of TmOI(001) on 1 of YCuS₂(101), with [100] along [010], in 58.1 Å² and 112 atoms; the film is strained by +2.0% and −4.1% in the plane and +1.3% along its normal", "values": {"valence_offset_eV": -1.15, "conduction_offset_eV": 0.21, "work_of_separation_J_per_m2": 0.31, "shortest_distance_across_A": 2.91, "interface_dipole_eV": -0.9, "alignment": "straddling (type I), with the lower conduction edge in YCuS₂ and the higher valence edge in YCuS₂"}, "standard_errors": {}, "definitions": {"valence_offset_eV": "The film's valence edge less the substrate's.", "conduction_offset_eV": "The film's conduction edge less the substrate's.", "work_of_separation_J_per_m2": "The energy to part the interface into two relaxed slabs, with the film still strained.", "shortest_distance_across_A": "The shortest distance between an atom of the substrate and one of the film.", "interface_dipole_eV": "How far joining raises the film's levels against the substrate's, from where a common vacuum level puts them."}, "search": ["the learned potential PET-MAD, with D3's dispersion, relaxed 32 placings, and has a work of separation of 0.35 J/m² for this one", "YCuS₂ ends, before relaxing and in one cell of its face, in CuS, CuS at 0.8 Å, S at 1.3 Å, Y₂ at 1.7 Å", "TmOI ends, before relaxing and in one cell of its face, in I, Tm at 1.9 Å, O₂ at 3.0 Å", "the potential has no spin, and was given Y in place of Tm"], "other_endings": [], "bonding": "shortest distance across 2.91 Å (I–Cu, the film's atom first); contacts within 1.17 times their covalent radii and 0.7 Å of both atoms' shortest: I–Cu 1.7 per nm² at 2.91 Å", "structure": {"cell_A": [[3.93, 0.0, 0.0], [0.0, 14.775, 0.0], [0.0, 0.0, 53.76]], "symbols": "S Cu Cu S S Y Y S S Y Y S S Cu Cu S S Cu Cu S S Y Y S S Y Y S S Cu Cu S S Cu Cu S S Y Y S S Y Y S S Cu Cu S S Cu Cu S S Y Y S S Y Y S S Cu Cu S I Tm O O Tm I I Tm O O Tm I I Tm O O Tm I I Tm O O Tm I I Tm O O Tm I I Tm O O Tm I I Tm O O Tm I I Tm O O Tm I", "substrate_atoms": 64, "positions_from_the_learned_potential_A": [[2.94, 13.54, 6.9], [2.94, 0.88, 7.54], [0.98, 9.18, 7.94], [2.95, 8.02, 7.85], [0.98, 1.75, 8.36], [0.98, 6.37, 8.95], [0.98, 13.67, 8.6], [0.98, 10.99, 9.24], [2.95, 4.8, 9.7], [2.94, 2.07, 10.29], [2.95, 9.6, 10.32], [2.94, 14.13, 10.69], [0.98, 7.76, 11.19], [2.95, 6.31, 11.43], [0.98, 0.03, 11.87], [0.98, 2.33, 12.07], [2.95, 10.79, 12.68], [2.95, 13.07, 12.79], [0.98, 6.8, 13.31], [2.95, 5.44, 13.57], [0.98, 13.76, 14.0], [0.98, 3.64, 14.4], [0.98, 11.0, 14.45], [0.98, 8.36, 14.98], [2.95, 2.14, 15.38], [2.95, 14.28, 15.91], [2.95, 6.87, 15.97], [2.95, 11.52, 16.37], [0.98, 5.07, 16.8], [2.95, 3.7, 17.05], [0.98, 12.21, 17.57], [0.98, 14.49, 17.69], [2.95, 8.16, 18.33], [2.95, 10.44, 18.44], [0.98, 4.18, 18.96], [2.95, 2.81, 19.21], [0.98, 11.13, 19.65], [0.98, 1.01, 20.05], [0.98, 8.38, 20.1], [0.98, 5.73, 20.63], [2.95, 14.29, 21.03], [2.95, 11.65, 21.56], [2.95, 4.24, 21.61], [2.95, 8.9, 22.02], [0.98, 2.44, 22.45], [2.95, 1.08, 22.7], [0.98, 9.58, 23.22], [0.98, 11.86, 23.34], [2.94, 5.46, 23.96], [2.93, 7.75, 24.06], [0.97, 1.6, 24.63], [2.94, 0.17, 24.87], [0.97, 8.44, 25.21], [0.98, 13.09, 25.74], [0.97, 5.73, 25.75], [0.97, 3.05, 26.42], [2.95, 11.69, 26.8], [2.94, 8.96, 27.17], [2.94, 1.47, 27.2], [2.94, 6.19, 27.6], [0.98, 14.59, 28.18], [2.94, 13.37, 28.32], [0.98, 6.97, 28.55], [0.97, 9.19, 28.83], [0.96, 10.94, 46.86], [2.93, 9.09, 44.93], [2.93, 10.94, 43.75], [0.96, 9.09, 43.84], [0.96, 10.94, 42.67], [2.93, 9.1, 40.76], [0.96, 10.94, 37.48], [2.93, 9.12, 35.62], [2.93, 10.96, 34.39], [0.96, 9.12, 34.57], [0.96, 10.9, 33.31], [2.93, 8.98, 31.6], [0.96, 7.25, 46.86], [2.93, 5.4, 44.93], [2.93, 7.25, 43.75], [0.96, 5.4, 43.84], [0.96, 7.25, 42.67], [2.93, 5.4, 40.76], [0.96, 7.25, 37.48], [2.93, 5.38, 35.6], [2.93, 7.23, 34.47], [0.96, 5.38, 34.5], [0.96, 7.28, 33.41], [0.96, 5.46, 30.88], [0.96, 3.55, 46.86], [2.93, 1.71, 44.93], [2.93, 3.55, 43.75], [0.96, 1.71, 43.84], [0.96, 3.55, 42.67], [2.93, 1.71, 40.76], [0.96, 3.55, 37.48], [2.93, 1.69, 35.52], [2.93, 3.55, 34.34], [0.96, 1.69, 34.43], [0.96, 3.56, 33.3], [2.93, 1.86, 31.26], [0.96, 14.63, 46.86], [2.93, 12.79, 44.93], [2.93, 14.63, 43.75], [0.96, 12.79, 43.84], [0.96, 14.64, 42.67], [2.93, 12.79, 40.76], [0.96, 14.64, 37.48], [2.93, 12.81, 35.51], [2.93, 14.64, 34.29], [0.97, 12.81, 34.4], [0.96, 14.64, 33.22], [2.93, 12.77, 31.21]], "relaxed_positions_A": [[2.94, 13.54, 6.9], [2.94, 0.88, 7.54], [0.98, 9.18, 7.94], [2.95, 8.02, 7.85], [0.98, 1.75, 8.36], [0.98, 6.37, 8.95], [0.98, 13.67, 8.6], [0.98, 10.99, 9.24], [2.95, 4.8, 9.7], [2.94, 2.07, 10.29], [2.95, 9.6, 10.32], [2.94, 14.13, 10.69], [0.98, 7.76, 11.19], [2.95, 6.31, 11.43], [0.98, 0.03, 11.87], [0.98, 2.33, 12.07], [2.95, 10.79, 12.68], [2.95, 13.07, 12.79], [0.98, 6.8, 13.31], [2.95, 5.44, 13.57], [0.98, 13.76, 14.0], [0.98, 3.64, 14.4], [0.98, 11.0, 14.45], [0.98, 8.36, 14.98], [2.95, 2.14, 15.38], [2.95, 14.28, 15.91], [2.95, 6.87, 15.97], [2.95, 11.52, 16.37], [0.98, 5.07, 16.8], [2.95, 3.7, 17.05], [0.98, 12.21, 17.57], [0.98, 14.49, 17.69], [2.95, 8.16, 18.33], [2.95, 10.44, 18.44], [0.98, 4.18, 18.96], [2.95, 2.81, 19.21], [0.98, 11.13, 19.65], [0.98, 1.01, 20.05], [0.98, 8.38, 20.1], [0.98, 5.73, 20.63], [2.95, 14.29, 21.03], [2.95, 11.65, 21.56], [2.95, 4.24, 21.61], [2.95, 8.9, 22.02], [0.98, 2.44, 22.45], [2.95, 1.08, 22.7], [0.98, 9.58, 23.22], [0.98, 11.86, 23.34], [2.94, 5.48, 23.97], [2.94, 7.77, 24.08], [0.98, 1.59, 24.62], [2.94, 0.18, 24.86], [0.97, 8.48, 25.23], [0.98, 13.1, 25.72], [0.97, 5.77, 25.75], [0.98, 3.07, 26.39], [2.94, 11.69, 26.77], [2.94, 8.97, 27.21], [2.94, 1.49, 27.17], [2.94, 6.2, 27.64], [0.98, 14.6, 28.2], [2.94, 13.41, 28.22], [0.97, 7.01, 28.54], [0.97, 9.24, 28.87], [0.97, 10.93, 46.79], [2.93, 9.08, 44.86], [2.93, 10.93, 43.68], [0.97, 9.08, 43.77], [0.97, 10.93, 42.6], [2.93, 9.08, 40.69], [0.97, 10.93, 37.41], [2.93, 9.1, 35.56], [2.93, 10.94, 34.4], [0.97, 9.11, 34.57], [0.97, 10.88, 33.36], [2.93, 8.95, 31.67], [0.97, 7.23, 46.79], [2.93, 5.38, 44.86], [2.93, 7.23, 43.68], [0.97, 5.38, 43.77], [0.97, 7.23, 42.6], [2.93, 5.39, 40.69], [0.97, 7.23, 37.41], [2.93, 5.36, 35.55], [2.93, 7.21, 34.47], [0.97, 5.36, 34.51], [0.97, 7.26, 33.46], [0.97, 5.46, 31.01], [0.97, 3.54, 46.79], [2.93, 1.69, 44.86], [2.93, 3.54, 43.68], [0.97, 1.69, 43.77], [0.97, 3.54, 42.6], [2.93, 1.69, 40.69], [0.97, 3.54, 37.41], [2.93, 1.67, 35.46], [2.93, 3.55, 34.35], [0.97, 1.67, 34.44], [0.97, 3.55, 33.36], [2.93, 1.84, 31.37], [0.97, 14.62, 46.79], [2.93, 12.77, 44.86], [2.93, 14.62, 43.68], [0.97, 12.77, 43.77], [0.97, 14.62, 42.6], [2.93, 12.77, 40.69], [0.97, 14.62, 37.41], [2.93, 12.79, 35.47], [2.93, 14.62, 34.31], [0.97, 12.79, 34.42], [0.97, 14.61, 33.28], [2.94, 12.75, 31.34]], "largest_force_eV_per_A": 0.03}, "notes_on_the_results": {"warnings": ["The joined cell has rearranged, moving an atom of I in TmOI by 2.0 Å, and another search could end elsewhere."]}, "run_times": ["structure search with the learned potential PET-MAD and D3 (112 atoms): 234 s on 16 vCPUs (AMD EPYC).", "r²SCAN+rVV10 potentials and edges of a bulk crystal in our DFT code, 2 runs (6 to 16 atoms): 5 to 6 s each on 16 vCPUs (AMD EPYC).", "HSE06 band edges of a bulk crystal in our DFT code (16 atoms): 10 s on 16 vCPUs (AMD EPYC).", "HSE06 band edges of a bulk crystal in our DFT code (6 atoms): 29 s on 16 vCPUs (AMD EPYC).", "r²SCAN+rVV10 relaxation of a slab in our DFT code, 3 runs (48 to 112 atoms): 63 to 431 s each on 16 vCPUs (AMD EPYC).", "r²SCAN+rVV10 single point of a slab in our DFT code, 3 runs (48 to 112 atoms): 25 to 177 s each on 16 vCPUs (AMD EPYC)."]}